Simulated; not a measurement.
{"property": "local vibrational modes of a defect", "host": "α-Al₂O₃", "formula": "Al2O3", "defect": "C on a site of Al paired with Si on a site of Al", "symbol": "C_Al–Si_Al", "charge": "0", "space_group_of_the_host": "R-3c", "series": ["Local modes of C on a site of Al paired with another defect, in α-Al₂O₃", "Local modes of C_Al–Si_Al in α-Al₂O₃, by charge", "Local modes of C_Al–Si_Al(0) across hosts"], "method": "Every value is calculated by DFT, and not measured, in the plane-wave PAW program VASP 6.6.1, and is in the meta-GGA r²SCAN unless it's under another method's name. The cell has 80 sites, on the lattice of r²SCAN in our DFT code, with one mean-value k-point, a cutoff of 500 eV and the PAW files Al, C_GW_new, O_GW_new and Si. Each run began with a rough one in PBEsol. The form and spin that it starts from were the lowest at this charge in HSE06, in a search of many sites, shapes and spins in our DFT code, on an earlier build, in which this charge is stable for some Fermi levels. That leaves out states whose carrier spreads into the host's bands. Such a search misses a lower form in about 4% of cases. r²SCAN relaxed that start, and moved each light atom (C#1 and Si#2) by ±0.02 Å along three axes. The other force constants began as the perfect supercell's in r²SCAN, with guessed springs for new bonds. Those that a local mode needs were then calculated, by further moves along it, until at least 95% of it lay along calculated moves. That analysis is by our own code. To compare methods, the screened hybrid HSE06 and the GGAs PBEsol and RPBE were each set to relax the defect in that cell, and to move it there along the highest of those modes, up to three (only the highest of a degenerate set), allowing for a small change in their shape. All keep that one lattice. Each method's own would change its values. There is no dispersion term, spin–orbit coupling, temperature or zero-point expansion of the lattice.", "lab_check": "For modes of heavier atoms, r²SCAN passed a check against 45 measured lines in semiconductors, with none in an oxide. It found no mode for one. Its harmonic values of the rest were 2.0% off on average and 9% at worst, and its changes between defects in one host were 8% off, with the right sign in 269 of the 270 that were over 3%. HSE06 was about 2% off, and PBEsol and RPBE 3 to 4% too low. Over both H and heavier atoms, 45 isotope shifts were 4.6% off. Most of the measured lines were read in abstracts, reviews and tables, and no mode in a gap of the host's bands was among them.", "known_error": "In 95 defects in oxides, nitrides and other crystals with wide gaps, a cell of about twice this size changed local modes by 0.5% on average and 2.6% at most, but for one that relaxed otherwise. A 2×2×2 k-mesh changed those of about 120 defects by 0.2% on average and 3% at most. Harder PAW files at 950 eV changed 115 defects' modes by 0.5% on average and 7% at most. Moving every atom changed three defects' by at most 0.2%. A mode near a band's edge can count as local in one cell and not in another, and one can be missed if it's weakly localised, above all in a gap, or if it lies mostly on a displaced neighbour. Under 1,000 cm⁻¹ HSE06's values, which come from its forces, are now and then rough. ", "definitions": "A local mode here lies outside the perfect crystal's phonon bands (over 1% above their top, or in a gap and 2.5% clear of them), and has at least 30% of its kinetic energy on the light atoms and their neighbours. The defect's other atoms may have modes of their own, which are given apart, and only where they were calculated and lie over 2% above the bands. The point group is that of the atoms within about 3 Å of the defect, to 0.05 Å. Modes that it makes degenerate are given as one, at their mean, since the cell's shape and its k-points can split them, and can lower the point group too. Wavenumbers are harmonic unless they're called anharmonic, and are for each element's commonest isotope. Whether a mode shows in infrared absorption or Raman scattering isn't calculated. A light atom's force constants and own wavenumbers are with every other atom held, along its three principal axes, and aren't lines of a spectrum. Its quartiles are those of the wavenumbers among which its kinetic energy along that axis is shared once all atoms move. Inside the host's bands these are rough, since they rest mostly on the perfect crystal's force constants, and are no sharp lines. A small v is a vacancy.", "structure_in_r²SCAN": {"shape": "One C lies between the sites, with 3 O at 1.50 to 1.51 Å and 1 Al at 2.10 Å. One Si lies on a 6-fold site of Al, with 6 O at 1.76 to 1.88 Å. A 6-fold site of Al is empty, 1.43 Å from the C and 2.44 Å from the Si. Those two atoms are 3.86 Å apart.", "point_group": "C3", "atoms_Å": {"C#1": "0.000 0.000 0.000", "Si#2": "0.001 0.001 -3.865", "O#3": "0.773 -1.194 -0.486", "O#4": "-1.423 -0.072 -0.487", "O#5": "0.648 1.270 -0.487", "O#6": "-0.735 1.273 -2.903", "O#7": "-0.733 -1.274 -2.903", "O#8": "1.473 0.002 -2.902", "O#9": "0.711 -1.409 -4.888", "O#10": "0.867 1.321 -4.889", "O#11": "-1.576 0.091 -4.889", "Al#12": "0.001 0.000 2.105"}, "largest_force_left_eV/Å": 0.008}, "electrons_in_r²SCAN": {"net_spin_μB": 0, "least_gap_within_one_spin_at_the_k_point_eV": 5.13, "energies_of_other_net_spins_above_it_unrelaxed_eV": {"2 μB": 5.28}}, "top_of_the_host's_phonon_bands_in_r²SCAN": "877 cm⁻¹, from the force constants of a perfect cell of 190 sites. Those lack the long-range field of the longest longitudinal optical waves, which may lie higher, or in a gap. Without that field a gap among the optical bands can also close, and a mode in it then isn't listed.", "local_modes": [{"r²SCAN_wavenumber_cm⁻¹": 978, "degeneracy": 1, "lies": "12% above the host's phonon bands", "shares_of_its_kinetic_energy": {"C#1": 0.75, "O#3": 0.07, "O#4": 0.07, "O#5": 0.07}, "moves_for_a_longest_of_1": {"C#1": "0.00 -0.01 -1.00", "O#3": "-0.08 0.07 0.24", "O#4": "0.10 0.04 0.24", "O#5": "-0.02 -0.10 0.24", "Al#12": "0.00 0.00 0.11"}, "changes_of_bonds_with_those_moves": {"C#1–O#3": -0.51, "C#1–O#4": -0.49, "C#1–O#5": -0.48, "C#1–Al#12": 1.11}, "direction_of_C#1's_move": "1° from the c axis", "isotopes_in_r²SCAN": [{"change": "¹³C in place of ¹²C at C#1", "wavenumber_cm⁻¹": 950, "shift_cm⁻¹": -28.3}], "by_method_cm⁻¹": {"r²SCAN": 978, "HSE06": 1009, "PBEsol": 943, "RPBE": 950}, "methods'_range_as_%_of_their_mean": 6.8}], "light_atoms_in_r²SCAN": [{"atom": "C#1", "neighbours_Å": {"O#3": 1.503, "O#4": 1.506, "O#5": 1.507, "Al#12": 2.105}, "principal_axes": [{"axis": "0.00 0.01 1.00", "force_constant_eV/Å²": 34.0, "own_wavenumber_cm⁻¹": 878, "quartiles_cm⁻¹": [870, 980, 980]}, {"axis": "-0.68 0.73 -0.01", "force_constant_eV/Å²": 22.7, "own_wavenumber_cm⁻¹": 717, "quartiles_cm⁻¹": [530, 760, 880]}, {"axis": "0.73 0.68 0.00", "force_constant_eV/Å²": 22.5, "own_wavenumber_cm⁻¹": 714, "quartiles_cm⁻¹": [530, 760, 880]}]}, {"atom": "Si#2", "neighbours_Å": {"O#6": 1.757, "O#7": 1.758, "O#8": 1.758, "O#9": 1.881, "O#10": 1.881, "O#11": 1.883}, "principal_axes": [{"axis": "0.12 -0.99 -0.01", "force_constant_eV/Å²": 29.5, "own_wavenumber_cm⁻¹": 536, "quartiles_cm⁻¹": [320, 530, 630]}, {"axis": "0.99 0.12 -0.01", "force_constant_eV/Å²": 29.4, "own_wavenumber_cm⁻¹": 535, "quartiles_cm⁻¹": [320, 530, 630]}, {"axis": "-0.01 0.01 -1.00", "force_constant_eV/Å²": 23.0, "own_wavenumber_cm⁻¹": 473, "quartiles_cm⁻¹": [290, 420, 560]}]}], "bonds_by_method_Å": {"mean from C#1 to O#3, O#4 and O#5": {"r²SCAN": 1.505, "HSE06": 1.484, "PBEsol": 1.495, "RPBE": 1.507}, "mean from Si#2 to O#6, O#7 and O#8": {"r²SCAN": 1.758, "HSE06": 1.757, "PBEsol": 1.762, "RPBE": 1.763}}, "host_crystal": {"primitive_cell_Å": ["-4.7596 0.0000 0.0000", "2.3798 -4.1219 0.0000", "-2.3798 1.3740 4.3321"], "supercell_matrices": {"80 sites": [[-2, -2, 0], [-2, 0, 0], [0, 0, -2]]}}, "run_times": ["r²SCAN relaxation, force constants and local modes, in VASP, in the small cell (80 atoms): 2,759 s on 16 vCPUs (AMD EPYC).", "HSE06 relaxation and displacements, in VASP, in the small cell (80 atoms): 2,418 s on 16 vCPUs (AMD EPYC).", "PBEsol relaxation and displacements, in VASP, in the small cell (80 atoms): 153 s on 16 vCPUs (AMD EPYC).", "RPBE relaxation and displacements, in VASP, in the small cell (80 atoms): 256 s on 16 vCPUs (AMD EPYC).", "r²SCAN single point at another spin, in VASP, in the small cell (80 atoms): 125 s on 16 vCPUs (AMD EPYC)."]}